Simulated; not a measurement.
{"material": "P4₂/mnm SnO₂(110) on Fm-3m BaSe(100)", "family": "junctions of semiconductors and insulators", "design": {"substrate": "BaSe", "film": "SnO2", "fit": 1}, "method": "One abrupt interface between two stoichiometric slabs in vacuum, at 0 K, with the film strained to the substrate. Indices are on the axes of each space group's standard setting. Each crystal was relaxed beforehand in r²SCAN+rVV10 in VASP. The learned potential PET-MAD ranked its faces and endings, and with D3 chose the arrangement, and but for magnetic metals and some other magnets set the film's thinning and inner displacements and each slab's far face, which DFT holds as they are. r²SCAN+rVV10 in our DFT code (PAW, 480 eV, dipole correction) relaxed up to 6 Å on each side of the interface, and the same atoms of each slab alone, for up to three pairs of endings. The values are those of the pair with the highest work of separation less the cost of its two cuts, which is the potential's less what the bare slabs gain in DFT. Band edges are those of the unstrained bulk crystals in HSE06, plus any spin–orbit shift from r²SCAN in VASP, lined up by the atoms' potentials in each slab's middle, and followed to the interface along any field there.", "check_against_measurements": {"summary": "The valence offsets were compared with published measurements on 103 pairs, whatever face was measured, and the conduction offsets on 40, many of them derived from measured gaps. They were 0.91 and 0.93 eV off (root mean square). Half of the valence offsets were within 0.38 eV, but 19 missed by over 1 eV, and the worst by 3.9 eV. Sorted afterwards, those with a face that is said to be made neutral by a partly filled plane, or with a warning of a field, did no better than predicting no change, and those with a gap of over 6 eV were about 1.2 eV off. The work and the dipole are unchecked. About a fifth of the library was added after this comparison: most of its magnets, ordered alloys and semimetals, every crystal of over 24 atoms, and those with Pr, Nd or a noble gas.", "properties": {"valence offset": {"bar": "missed, with a mean error in a change of 0.92 eV, against a bar of 0.35 and 1.76 for predicting no change", "least_change_taken_as_resolved": "0.95 eV"}, "conduction offset": {"bar": "missed, with a mean error in a change of 0.70 eV, against a bar of 0.35 and 1.42 for predicting no change", "least_change_taken_as_resolved": "0.95 eV"}}}, "known_limit": "Our DFT code often warns that a k-mesh, which is shifted off Γ, lacks the crystal's symmetry. For 107 bulk crystals with that warning, the HSE06 gaps were within 0.1 eV of VASP's. Its effect on the slabs is untested.", "warnings": ["Nothing tests how far the two crystals would react in time, or whether this interface could be grown. Other faces, endings or oxygen contents can give very different values."], "caution": "Some of these results are doubtful; see the notes after them.", "substrate": {"formula": "BaSe", "space_group": "Fm-3m", "lattice_lengths_A": [6.609, 6.609, 6.609], "face": "(100)", "cells_in_the_ending": 1, "outer_planes_before_relaxing": "BaSe, BaSe at 3.3 Å", "on_the_relaxed_bare_face": "each element's outermost atom lies at a depth of 0.0 Å for Se and 0.0 Å for Ba", "hse06_gap_eV": 2.67, "r2scan_rvv10_gap_without_spin_orbit_coupling_eV": 2.31, "spin_orbit_coupling_included": true, "bare_ionisation_energy_eV": 4.77, "bare_electron_affinity_eV": 2.1}, "film": {"formula": "SnO2", "space_group": "P4_2/mnm", "lattice_lengths_A": [4.752, 4.752, 3.205], "face": "(110)", "cells_in_the_ending": 1, "outer_planes_before_relaxing": "O, Sn₂O₂ at 1.3 Å, O at 2.6 Å", "on_the_relaxed_bare_face": "each element's outermost atom lies at a depth of 0.0 Å for O and 1.1 Å for Sn", "note": "The lattice lengths are the unstrained crystal's, and the bare levels the strained film's.", "hse06_gap_eV": 2.85, "r2scan_rvv10_gap_without_spin_orbit_coupling_eV": 1.75, "spin_orbit_coupling_included": true, "bare_ionisation_energy_eV": 8.99, "bare_electron_affinity_eV": 6.13}, "fit": "2 cells of SnO₂(110) on 2 of BaSe(100), with [1-10] along [001], in 43.7 Å² and 96 atoms; the film is strained by +3.1% and −1.7% in the plane and −0.9% along its normal", "values": {"valence_offset_eV": -2.82, "conduction_offset_eV": -2.63, "work_of_separation_J_per_m2": 0.78, "shortest_distance_across_A": 2.95, "interface_dipole_eV": 1.4, "alignment": "staggered (type II), with the lower conduction edge in SnO₂ and the higher valence edge in BaSe"}, "standard_errors": {"valence_offset_eV": 0.2, "conduction_offset_eV": 0.2, "interface_dipole_eV": 0.2}, "definitions": {"valence_offset_eV": "The film's valence edge less the substrate's.", "conduction_offset_eV": "The film's conduction edge less the substrate's.", "work_of_separation_J_per_m2": "The energy to part the interface into two relaxed slabs, with the film still strained.", "shortest_distance_across_A": "The shortest distance between an atom of the substrate and one of the film.", "interface_dipole_eV": "How far joining raises the film's levels against the substrate's, from where a common vacuum level puts them.", "standard_errors": "Rough allowances for tied endings, a field in a slab, charge in r²SCAN's bands or a semimetal's gap on the k-mesh. They aren't statistical, and leave out the method's own error."}, "search": ["the learned potential PET-MAD, with D3's dispersion, relaxed 32 placings, and has a work of separation of 0.81 J/m² for this one", "BaSe ends, before relaxing and in one cell of its face, in BaSe, BaSe at 3.3 Å", "SnO₂ ends, before relaxing and in one cell of its face, in O, Sn₂O₂ at 1.3 Å, O at 2.6 Å"], "other_endings": [], "bonding": "shortest distance across 2.95 Å (O–Ba, the film's atom first); contacts within 1.17 times their covalent radii and 0.7 Å of both atoms' shortest: O–Ba 13.7 per nm² at 2.95–3.11 Å, Sn–Ba 4.6 per nm² at 3.56 Å", "structure": {"cell_A": [[4.673, 4.673, 0.0], [-4.673, 4.673, 0.0], [0.0, 0.0, 51.2]], "symbols": "Ba Se Ba Se Ba Se Ba Se Ba Se Ba Se Ba Se Ba Se Ba Se Ba Se Ba Se Ba Se O Sn Sn O O O O Sn Sn O O O O Sn Sn O O O O Sn Sn O O O O Sn Sn O O O O Sn Sn O O O O Sn Sn O O O O Sn Sn O O O O Sn Sn O O O O Sn Sn O O O O Sn Sn O O O O Sn Sn O O O", "substrate_atoms": 24, "positions_from_the_learned_potential_A": [[2.34, 2.34, 6.62], [0.0, 0.01, 6.6], [0.0, 0.01, 9.85], [2.34, 2.34, 9.86], [2.34, 2.34, 13.17], [0.0, 0.0, 13.17], [0.0, 0.0, 16.48], [-2.34, 7.01, 16.48], [-2.3, 7.05, 19.83], [0.04, 0.05, 19.73], [0.14, 0.15, 23.22], [2.51, 2.52, 22.97], [-2.33, 2.34, 6.62], [0.0, 4.68, 6.6], [0.0, 4.68, 9.85], [-2.34, 2.34, 9.86], [2.34, 7.01, 13.17], [-0.0, 4.67, 13.17], [-0.0, 4.67, 16.48], [-2.34, 2.34, 16.48], [2.3, 6.97, 19.83], [-0.04, 4.63, 19.72], [-0.14, 4.53, 23.22], [2.15, 6.84, 22.98], [0.01, 7.01, 44.6], [-2.32, 4.67, 43.19], [1.18, 5.84, 43.47], [-2.02, 2.64, 43.45], [-0.29, 4.37, 43.45], [0.02, 7.01, 42.02], [-2.32, 4.67, 41.2], [0.02, 7.01, 39.99], [-1.15, 3.51, 39.9], [0.28, 4.93, 39.94], [2.09, 6.75, 39.94], [-2.32, 4.68, 38.67], [0.02, 7.01, 37.92], [-2.32, 4.68, 36.63], [1.19, 5.85, 36.63], [-2.05, 2.6, 36.63], [-0.25, 4.42, 36.63], [0.02, 7.01, 35.34], [-2.32, 4.68, 34.58], [0.02, 7.02, 33.3], [-1.15, 3.51, 33.3], [0.29, 4.94, 33.3], [2.09, 6.75, 33.29], [-2.32, 4.68, 32.01], [0.02, 7.01, 31.25], [-2.32, 4.68, 29.96], [1.19, 5.85, 30.03], [-2.05, 2.6, 29.94], [-0.24, 4.42, 29.93], [0.02, 7.01, 28.7], [-2.32, 4.67, 27.9], [0.02, 7.01, 26.73], [-1.18, 3.48, 26.55], [0.32, 4.97, 26.28], [2.05, 6.71, 26.64], [-2.32, 4.67, 25.33], [2.35, 4.67, 44.6], [0.01, 2.34, 43.19], [-1.15, 8.18, 43.47], [-4.35, 4.98, 43.45], [-2.63, 6.7, 43.45], [2.35, 4.67, 42.02], [0.02, 2.34, 41.2], [2.35, 4.68, 39.99], [-3.49, 5.84, 39.9], [-2.06, 7.27, 39.94], [-0.24, 9.09, 39.94], [0.02, 2.34, 38.67], [2.35, 4.68, 37.92], [0.02, 2.34, 36.63], [-1.15, 8.18, 36.63], [-4.38, 4.94, 36.63], [-2.59, 6.75, 36.63], [2.36, 4.68, 35.34], [0.02, 2.34, 34.58], [2.36, 4.68, 33.3], [-3.48, 5.85, 33.3], [-2.05, 7.28, 33.3], [-0.25, 9.09, 33.29], [0.02, 2.34, 32.01], [2.35, 4.68, 31.25], [0.02, 2.34, 29.97], [-1.15, 8.18, 30.03], [-4.4, 4.94, 29.93], [-2.58, 6.75, 29.95], [2.35, 4.67, 28.71], [0.02, 2.33, 27.9], [2.35, 4.67, 26.73], [-3.47, 5.86, 26.55], [-2.02, 7.31, 26.63], [-0.29, 9.04, 26.28], [0.01, 2.33, 25.33]], "relaxed_positions_A": [[2.34, 2.34, 6.62], [0.0, 0.01, 6.6], [0.0, 0.01, 9.85], [2.34, 2.34, 9.86], [2.34, 2.34, 13.17], [0.0, 0.0, 13.17], [0.0, 0.0, 16.48], [-2.34, 7.01, 16.48], [-2.29, 7.06, 19.81], [0.05, 0.06, 19.83], [0.18, 0.19, 23.2], [2.58, 2.59, 23.06], [-2.33, 2.34, 6.62], [0.0, 4.68, 6.6], [0.0, 4.68, 9.85], [-2.34, 2.34, 9.86], [2.34, 7.01, 13.17], [0.0, 4.67, 13.17], [0.0, 4.67, 16.48], [-2.34, 2.34, 16.48], [2.28, 6.96, 19.82], [-0.06, 4.62, 19.83], [-0.18, 4.5, 23.2], [2.08, 6.76, 23.07], [0.01, 7.0, 44.49], [-2.32, 4.67, 43.07], [1.18, 5.84, 43.36], [-2.02, 2.64, 43.34], [-0.29, 4.36, 43.33], [0.02, 7.01, 41.91], [-2.32, 4.67, 41.09], [0.02, 7.01, 39.88], [-1.15, 3.5, 39.79], [0.28, 4.93, 39.83], [2.09, 6.75, 39.83], [-2.32, 4.67, 38.55], [0.02, 7.01, 37.8], [-2.32, 4.68, 36.51], [1.19, 5.84, 36.51], [-2.05, 2.6, 36.51], [-0.25, 4.41, 36.51], [0.02, 7.01, 35.22], [-2.32, 4.67, 34.47], [0.02, 7.01, 33.18], [-1.15, 3.51, 33.18], [0.29, 4.94, 33.18], [2.09, 6.75, 33.18], [-2.32, 4.67, 31.89], [0.02, 7.01, 31.14], [-2.32, 4.67, 29.85], [1.19, 5.85, 29.89], [-2.05, 2.6, 29.87], [-0.24, 4.41, 29.85], [0.02, 7.01, 28.57], [-2.32, 4.67, 27.81], [0.02, 7.01, 26.57], [-1.18, 3.47, 26.46], [0.3, 4.96, 26.24], [2.06, 6.71, 26.58], [-2.32, 4.67, 25.23], [2.35, 4.67, 44.49], [0.01, 2.33, 43.07], [-1.15, 8.17, 43.36], [-4.35, 4.98, 43.34], [-2.63, 6.7, 43.33], [2.35, 4.67, 41.91], [0.02, 2.33, 41.09], [2.35, 4.67, 39.88], [-3.49, 5.84, 39.79], [-2.06, 7.27, 39.83], [-0.24, 9.09, 39.83], [0.02, 2.34, 38.55], [2.36, 4.67, 37.8], [0.02, 2.34, 36.51], [-1.15, 8.18, 36.51], [-4.38, 4.94, 36.51], [-2.59, 6.75, 36.51], [2.36, 4.67, 35.22], [0.02, 2.34, 34.47], [2.36, 4.68, 33.18], [-3.48, 5.84, 33.18], [-2.05, 7.27, 33.18], [-0.25, 9.09, 33.18], [0.02, 2.34, 31.89], [2.36, 4.67, 31.14], [0.02, 2.34, 29.85], [-1.15, 8.17, 29.89], [-4.4, 4.93, 29.85], [-2.58, 6.75, 29.87], [2.36, 4.67, 28.57], [0.02, 2.34, 27.81], [2.35, 4.67, 26.57], [-3.46, 5.87, 26.45], [-2.02, 7.31, 26.57], [-0.27, 9.06, 26.23], [0.01, 2.33, 25.23]], "largest_force_eV_per_A": 0.02}, "notes_on_the_results": {"warnings": ["The slab of SnO₂ carries a field, by which its levels are put 0.23 eV lower at the interface than in its middle. The values are less sure for that.", "In r²SCAN's narrower gaps the two crystals' bands overlap, so charge that passes between them may make the offsets too small."]}, "run_times": ["structure search with the learned potential PET-MAD and D3 (96 atoms): 194 s on 16 vCPUs (Intel Xeon).", "r²SCAN+rVV10 potentials and edges of a bulk crystal in our DFT code, 2 runs (2 to 6 atoms): 6 to 7 s each on 16 vCPUs (Intel Xeon).", "HSE06 band edges of a bulk crystal in our DFT code, 2 runs (2 to 6 atoms): 5 to 6 s each on 16 vCPUs (AMD EPYC).", "r²SCAN+rVV10 relaxation of a slab in our DFT code, 3 runs (24 to 96 atoms): 33 to 466 s each on 16 vCPUs (AMD EPYC, Intel Xeon).", "r²SCAN+rVV10 single point of a slab in our DFT code, 3 runs (24 to 96 atoms): 13 to 98 s each on 16 vCPUs (AMD EPYC)."]}